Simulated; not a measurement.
{"material": "R-3m Cs₂O(0001) on P-6m2 InSe(0001)", "family": "junctions of semiconductors and insulators", "design": {"substrate": "InSe P-6m2", "film": "Cs2O", "fit": 1}, "method": "One abrupt interface between two stoichiometric slabs in vacuum, at 0 K, with the film strained to the substrate. Indices are on the axes of each space group's standard setting. Each crystal was relaxed beforehand in r²SCAN+rVV10 in VASP. The learned potential PET-MAD ranked its faces and endings, and with D3 chose the arrangement, and but for magnetic metals and some other magnets set the film's thinning and inner displacements and each slab's far face, which DFT holds as they are. r²SCAN+rVV10 in our DFT code (PAW, 480 eV, dipole correction) relaxed up to 6 Å on each side of the interface, and the same atoms of each slab alone, for up to three pairs of endings. The values are those of the pair with the highest work of separation less the cost of its two cuts, which is the potential's less what the bare slabs gain in DFT. Band edges are those of the unstrained bulk crystals in HSE06, plus any spin–orbit shift from r²SCAN in VASP, lined up by the atoms' potentials in each slab's middle, and followed to the interface along any field there.", "check_against_measurements": {"summary": "The valence offsets were compared with published measurements on 103 pairs, whatever face was measured, and the conduction offsets on 40, many of them derived from measured gaps. They were 0.91 and 0.93 eV off (root mean square). Half of the valence offsets were within 0.38 eV, but 19 missed by over 1 eV, and the worst by 3.9 eV. Sorted afterwards, those with a face that is said to be made neutral by a partly filled plane, or with a warning of a field, did no better than predicting no change, and those with a gap of over 6 eV were about 1.2 eV off. The work and the dipole are unchecked. About a fifth of the library was added after this comparison: most of its magnets, ordered alloys and semimetals, every crystal of over 24 atoms, and those with Pr, Nd or a noble gas.", "properties": {"valence offset": {"bar": "missed, with a mean error in a change of 0.92 eV, against a bar of 0.35 and 1.76 for predicting no change", "least_change_taken_as_resolved": "0.95 eV"}, "conduction offset": {"bar": "missed, with a mean error in a change of 0.70 eV, against a bar of 0.35 and 1.42 for predicting no change", "least_change_taken_as_resolved": "0.95 eV"}}}, "known_limit": "Our DFT code often warns that a k-mesh, which is shifted off Γ, lacks the crystal's symmetry. For 107 bulk crystals with that warning, the HSE06 gaps were within 0.1 eV of VASP's. Its effect on the slabs is untested.", "warnings": ["Nothing tests how far the two crystals would react in time, or whether this interface could be grown. Other faces, endings or oxygen contents can give very different values."], "caution": "Some of these results are doubtful; see the notes after them.", "substrate": {"formula": "InSe", "space_group": "P-6m2", "lattice_lengths_A": [4.026, 4.026, 16.891], "face": "(0001)", "cells_in_the_ending": 1, "outer_planes_before_relaxing": "Se, In at 1.3 Å", "on_the_relaxed_bare_face": "each element's outermost atom lies at a depth of 0.0 Å for Se and 1.3 Å for In", "hse06_gap_eV": 1.1, "r2scan_rvv10_gap_without_spin_orbit_coupling_eV": 0.79, "spin_orbit_coupling_included": true, "bare_ionisation_energy_eV": 5.66, "bare_electron_affinity_eV": 4.56}, "film": {"formula": "Cs2O", "space_group": "R-3m", "lattice_lengths_A": [4.155, 4.155, 19.272], "face": "(0001)", "cells_in_the_ending": 1, "outer_planes_before_relaxing": "Cs, O at 1.5 Å", "on_the_relaxed_bare_face": "each element's outermost atom lies at a depth of 0.0 Å for Cs and 1.6 Å for O", "note": "The lattice lengths are the unstrained crystal's, and the bare levels the strained film's.", "hse06_gap_eV": 2.27, "r2scan_rvv10_gap_without_spin_orbit_coupling_eV": 1.58, "spin_orbit_coupling_included": true, "bare_ionisation_energy_eV": 2.29, "bare_electron_affinity_eV": 0.02}, "fit": "1 cell of Cs₂O(0001) on 1 of InSe(0001), with [2-1-10] along [11-20], in 14.0 Å² and 25 atoms; the film is strained by −3.1% and −3.1% in the plane and +3.8% along its normal", "values": {"valence_offset_eV": 0.87, "conduction_offset_eV": 2.04, "work_of_separation_J_per_m2": 0.4, "shortest_distance_across_A": 3.95, "interface_dipole_eV": -2.5, "alignment": "staggered (type II), with the lower conduction edge in InSe and the higher valence edge in Cs₂O"}, "standard_errors": {"valence_offset_eV": 0.2, "conduction_offset_eV": 0.2, "interface_dipole_eV": 0.2}, "definitions": {"valence_offset_eV": "The film's valence edge less the substrate's.", "conduction_offset_eV": "The film's conduction edge less the substrate's.", "work_of_separation_J_per_m2": "The energy to part the interface into two relaxed slabs, with the film still strained.", "shortest_distance_across_A": "The shortest distance between an atom of the substrate and one of the film.", "interface_dipole_eV": "How far joining raises the film's levels against the substrate's, from where a common vacuum level puts them.", "standard_errors": "Rough allowances for tied endings, a field in a slab, charge in r²SCAN's bands or a semimetal's gap on the k-mesh. They aren't statistical, and leave out the method's own error."}, "search": ["the learned potential PET-MAD, with D3's dispersion, relaxed 32 placings, and has a work of separation of 0.55 J/m² for this one", "InSe ends, before relaxing and in one cell of its face, in Se, In at 1.3 Å", "Cs₂O ends, before relaxing and in one cell of its face, in Cs, O at 1.5 Å"], "other_endings": [], "bonding": "shortest distance across 3.95 Å (Cs–Se, the film's atom first); contacts within 1.17 times their covalent radii and 0.7 Å of both atoms' shortest: Cs–Se 21.4 per nm² at 3.95 Å", "structure": {"cell_A": [[4.026, 0.0, 0.0], [-2.013, 3.487, 0.0], [0.0, 0.0, 64.0]], "symbols": "Se In In Se Se In In Se Se In In Se Se In In Se Cs O Cs Cs O Cs Cs O Cs", "substrate_atoms": 16, "positions_from_the_learned_potential_A": [[0.0, 0.01, 6.95], [0.0, 2.33, 8.22], [0.0, 2.32, 11.01], [0.0, 0.0, 12.28], [2.01, 1.16, 15.4], [0.0, 0.0, 16.67], [0.0, 0.0, 19.46], [2.01, 1.16, 20.72], [0.0, 0.0, 23.85], [0.0, 2.32, 25.11], [0.0, 2.32, 27.9], [0.0, 0.0, 29.17], [2.01, 1.16, 32.29], [2.01, 3.49, 33.54], [2.02, 3.48, 36.35], [2.02, 1.15, 37.67], [2.0, 1.18, 57.05], [-0.02, 2.34, 55.46], [4.01, 0.03, 53.93], [-0.02, 2.34, 50.4], [4.01, 0.01, 48.84], [1.99, 1.17, 47.27], [2.01, 3.48, 44.01], [2.01, 1.16, 42.56], [-0.01, 2.31, 40.87]], "relaxed_positions_A": [[0.0, 0.01, 6.95], [0.0, 2.33, 8.22], [0.0, 2.32, 11.01], [0.0, 0.0, 12.28], [2.01, 1.16, 15.4], [0.0, 0.0, 16.67], [0.0, 0.0, 19.46], [2.01, 1.16, 20.72], [0.0, 0.0, 23.85], [0.0, 2.32, 25.11], [0.0, 2.32, 27.9], [0.0, 0.0, 29.17], [2.01, 1.16, 32.29], [2.01, 3.49, 33.54], [2.02, 3.48, 36.34], [2.02, 1.16, 37.63], [2.0, 1.17, 57.22], [-0.01, 2.33, 55.64], [4.01, 0.02, 54.1], [-0.01, 2.33, 50.57], [4.01, 0.01, 49.01], [2.0, 1.17, 47.44], [2.01, 3.49, 43.97], [2.01, 1.16, 42.46], [-0.0, 2.32, 40.82]], "largest_force_eV_per_A": 0.015}, "notes_on_the_results": {"warnings": ["In r²SCAN's narrower gaps the two crystals' bands overlap, so charge that passes between them may make the offsets too small."]}, "run_times": ["structure search with the learned potential PET-MAD and D3 (25 atoms): 41 s on 16 vCPUs (AMD EPYC).", "r²SCAN+rVV10 potentials and edges of a bulk crystal in our DFT code, 2 runs (3 to 8 atoms): 3 to 7 s each on 16 vCPUs (AMD EPYC).", "HSE06 band edges of a bulk crystal in our DFT code, 2 runs (3 to 8 atoms): 10 to 13 s each on 16 vCPUs (AMD EPYC, Intel Xeon).", "r²SCAN+rVV10 relaxation of a slab in our DFT code, 3 runs (9 to 25 atoms): 26 to 289 s each on 16 vCPUs (Intel Xeon).", "r²SCAN+rVV10 single point of a slab in our DFT code, 3 runs (9 to 25 atoms): 4 to 35 s each on 16 vCPUs (AMD EPYC)."]}